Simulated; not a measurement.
{"series": "Wet etching by OH⁻ with N(CH₃)₄⁺, with 3 further water molecules: Si–CH₃, with OH or OSiH₃ on the centre", "what_changes": "the number of OSiH₃ groups on the centre", "about": "These values are gathered from the members' own records, and the series may have further members that aren't given here. A pair of members is compared in the methods that have both. The methods disagree on it if two put it in opposite orders, each by more than any stated margin, and it's otherwise too close to tell if one is within that margin. Signs are counted likewise. A percentage is null where the mean size is within the margin. Agreement between methods doesn't show that they're right.", "quantities": [{"quantity": "the free-energy barrier at 25 °C, in kJ/mol, as the largest rise from the separate reactants, their complex or an intermediate", "methods_and_checks": ["Each cluster is a free molecule, whose name gives the bond that breaks after a dash, or as atoms 1 and 2 of its SMILES, and one step's rate isn't a film's etch rate. The functionals' values are def2-TZVPD single points by PySCF 2.15.1, in SMD water unless another continuum is named, on B3LYP-D4's structures, which a learned potential proposed, and with B3LYP-D4's vibrations. Any CCSD(T) is Psi4 1.11's DLPNO, with MP2's correction to the basis limit and ωB97M-V's solvation. The separate reactants are the cluster alone, and the etchant with its waters, each at 1 mol/L but for water, which is pure. Every method's barrier is along the path whose top is the lowest found by ωB97M-V, though it may start from a minimum beside that path, and every method's highest free energy is on that same path, which needn't be the lowest by the other methods. These calculations missed their check against measurements. ωB97M-V's barriers are 13 kJ/mol (17%) off on average for molecules in water, and order 49 of 53 clearly different pairs rightly, but its differences are about as far off as the measured ones are large. Against films' etch rates it's 27 kJ/mol (30%) off for Si, Ge and their compounds, and 44 (54%) too low for metals' oxides. It orders only 24 of 35 clear pairs of films rightly, and wrongly makes nitride faster than silica in dilute HF, and Ge slower than Si in H₂O₂.", "Water's own path also runs in such a bath, so a barrier above water's doesn't mean that this etchant slows the step.", "The etchant's parts start together, and the cost of bringing them together from a dilute bath is left out."], "members": [{"member": "Si(OH)₃–CH₃", "note": "Associative. Its zero leaves out the coming together of C₄H₁₂N⁺ and OH⁻ from a dilute bath, whose free energy is +6 kJ/mol by ωB97M-V at 1 mol/L, from three waters round each. Its record lists a doubt.", "ωB97M-V": 125.2, "PBE0-D3(BJ)": 131.0, "r²SCAN-D4": 131.4, "LC-ωPBE-D3(BJ)": 138.1, "ωB97M-V in C-PCM": 121.9}, {"member": "Si(OSiH₃)(OH)₂–CH₃", "note": "Associative. Its zero leaves out the coming together of C₄H₁₂N⁺ and OH⁻ from a dilute bath, whose free energy is +6 kJ/mol by ωB97M-V at 1 mol/L, from three waters round each. Its record lists a doubt.", "ωB97M-V": 131.2, "PBE0-D3(BJ)": 136.2, "r²SCAN-D4": 133.6, "LC-ωPBE-D3(BJ)": 142.2, "ωB97M-V in C-PCM": 125.8}, {"member": "Si(OSiH₃)₂(OH)–CH₃", "note": "Associative. Its zero leaves out the coming together of C₄H₁₂N⁺ and OH⁻ from a dilute bath, whose free energy is +6 kJ/mol by ωB97M-V at 1 mol/L, from three waters round each. Its record lists a doubt.", "ωB97M-V": 139.1, "PBE0-D3(BJ)": 146.7, "r²SCAN-D4": 141.4, "LC-ωPBE-D3(BJ)": 154.1, "ωB97M-V in C-PCM": 133.4}, {"member": "Si(OSiH₃)₃–CH₃", "note": "Associative. Its zero leaves out the coming together of C₄H₁₂N⁺ and OH⁻ from a dilute bath, whose free energy is +6 kJ/mol by ωB97M-V at 1 mol/L, from three waters round each.", "ωB97M-V": 126.7, "PBE0-D3(BJ)": 132.9, "r²SCAN-D4": 128.2, "LC-ωPBE-D3(BJ)": 138.2, "ωB97M-V in C-PCM": 117.8}], "agreement": {"margin": 4.0, "all methods": {"on_each_member's_sign": {"agree": 4, "disagree": 0}, "on_each_pair's_order": {"agree": 3, "disagree": 0, "too_close_to_tell": 3}}, "PBE0-D3(BJ) against ωB97M-V": {"on_each_member's_sign": {"agree": 4, "disagree": 0}, "on_each_pair's_order": {"agree": 4, "disagree": 0, "too_close_to_tell": 2}, "mean_difference": 6.15, "mean_absolute_difference_as_percent_of_the_mean_size": 4.7, "mean_absolute_difference_in_changes_between_members_as_percent_of_their_mean_size": 17.7}, "r²SCAN-D4 against ωB97M-V": {"on_each_member's_sign": {"agree": 4, "disagree": 0}, "on_each_pair's_order": {"agree": 4, "disagree": 0, "too_close_to_tell": 2}, "mean_difference": 3.1, "mean_absolute_difference_as_percent_of_the_mean_size": 2.4, "mean_absolute_difference_in_changes_between_members_as_percent_of_their_mean_size": 30.7}, "LC-ωPBE-D3(BJ) against ωB97M-V": {"on_each_member's_sign": {"agree": 4, "disagree": 0}, "on_each_pair's_order": {"agree": 4, "disagree": 0, "too_close_to_tell": 2}, "mean_difference": 12.6, "mean_absolute_difference_as_percent_of_the_mean_size": 9.7, "mean_absolute_difference_in_changes_between_members_as_percent_of_their_mean_size": 29.0}, "ωB97M-V in C-PCM against ωB97M-V": {"on_each_member's_sign": {"agree": 4, "disagree": 0}, "on_each_pair's_order": {"agree": 4, "disagree": 0, "too_close_to_tell": 2}, "mean_difference": -5.82, "mean_absolute_difference_as_percent_of_the_mean_size": 4.5, "mean_absolute_difference_in_changes_between_members_as_percent_of_their_mean_size": 37.0}}}, {"quantity": "the path's highest free energy above the separate reactants at 25 °C, in kJ/mol", "methods_and_checks": ["Each cluster is a free molecule, whose name gives the bond that breaks after a dash, or as atoms 1 and 2 of its SMILES, and one step's rate isn't a film's etch rate. The functionals' values are def2-TZVPD single points by PySCF 2.15.1, in SMD water unless another continuum is named, on B3LYP-D4's structures, which a learned potential proposed, and with B3LYP-D4's vibrations. Any CCSD(T) is Psi4 1.11's DLPNO, with MP2's correction to the basis limit and ωB97M-V's solvation. The separate reactants are the cluster alone, and the etchant with its waters, each at 1 mol/L but for water, which is pure. Every method's barrier is along the path whose top is the lowest found by ωB97M-V, though it may start from a minimum beside that path, and every method's highest free energy is on that same path, which needn't be the lowest by the other methods. These calculations missed their check against measurements. ωB97M-V's barriers are 13 kJ/mol (17%) off on average for molecules in water, and order 49 of 53 clearly different pairs rightly, but its differences are about as far off as the measured ones are large. Against films' etch rates it's 27 kJ/mol (30%) off for Si, Ge and their compounds, and 44 (54%) too low for metals' oxides. It orders only 24 of 35 clear pairs of films rightly, and wrongly makes nitride faster than silica in dilute HF, and Ge slower than Si in H₂O₂.", "Water's own path also runs in such a bath, so a barrier above water's doesn't mean that this etchant slows the step.", "The etchant's parts start together, and the cost of bringing them together from a dilute bath is left out."], "members": [{"member": "Si(OH)₃–CH₃", "ωB97M-V": 116.2, "PBE0-D3(BJ)": 120.8, "r²SCAN-D4": 117.5, "LC-ωPBE-D3(BJ)": 134.4, "ωB97M-V in C-PCM": 104.5}, {"member": "Si(OSiH₃)(OH)₂–CH₃", "ωB97M-V": 118.8, "PBE0-D3(BJ)": 122.5, "r²SCAN-D4": 118.5, "LC-ωPBE-D3(BJ)": 133.0, "ωB97M-V in C-PCM": 109.2}, {"member": "Si(OSiH₃)₂(OH)–CH₃", "ωB97M-V": 120.5, "PBE0-D3(BJ)": 127.5, "r²SCAN-D4": 121.7, "LC-ωPBE-D3(BJ)": 137.1, "ωB97M-V in C-PCM": 112.1}, {"member": "Si(OSiH₃)₃–CH₃", "ωB97M-V": 126.7, "PBE0-D3(BJ)": 132.9, "r²SCAN-D4": 128.2, "LC-ωPBE-D3(BJ)": 138.2, "ωB97M-V in C-PCM": 117.8}], "agreement": {"margin": 4.0, "all methods": {"on_each_member's_sign": {"agree": 4, "disagree": 0}, "on_each_pair's_order": {"agree": 1, "disagree": 0, "too_close_to_tell": 5}}, "PBE0-D3(BJ) against ωB97M-V": {"on_each_member's_sign": {"agree": 4, "disagree": 0}, "on_each_pair's_order": {"agree": 4, "disagree": 0, "too_close_to_tell": 2}, "mean_difference": 5.38, "mean_absolute_difference_as_percent_of_the_mean_size": 4.5, "mean_absolute_difference_in_changes_between_members_as_percent_of_their_mean_size": 34.6}, "r²SCAN-D4 against ωB97M-V": {"on_each_member's_sign": {"agree": 4, "disagree": 0}, "on_each_pair's_order": {"agree": 4, "disagree": 0, "too_close_to_tell": 2}, "mean_difference": 0.925, "mean_absolute_difference_as_percent_of_the_mean_size": 0.9, "mean_absolute_difference_in_changes_between_members_as_percent_of_their_mean_size": 16.6}, "LC-ωPBE-D3(BJ) against ωB97M-V": {"on_each_member's_sign": {"agree": 4, "disagree": 0}, "on_each_pair's_order": {"agree": 1, "disagree": 0, "too_close_to_tell": 5}, "mean_difference": 15.1, "mean_absolute_difference_as_percent_of_the_mean_size": 12.5, "mean_absolute_difference_in_changes_between_members_as_percent_of_their_mean_size": 67.8}, "ωB97M-V in C-PCM against ωB97M-V": {"on_each_member's_sign": {"agree": 4, "disagree": 0}, "on_each_pair's_order": {"agree": 4, "disagree": 0, "too_close_to_tell": 2}, "mean_difference": -9.65, "mean_absolute_difference_as_percent_of_the_mean_size": 8.0, "mean_absolute_difference_in_changes_between_members_as_percent_of_their_mean_size": 31.9}}}]}